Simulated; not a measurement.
{"formula": "LaPt2In7", "space_group": "I4/mmm", "property": "orbital make-up of the electronic states", "method": {"name": "r²SCAN, with Löwdin's projections of the states", "program": "our DFT code", "known_error": "In our tests on 61 crystals, our DFT code and VASP agreed within 0.05 eV on a centre and 1 point on a share nine times in ten, but another choice of orbitals often changes a share by 10 to 60% of itself, and typically moves a centre by 0.1 eV, or by 0.3 for an early metal's d and 0.7 for a metal's p."}, "notes": ["Our DFT code projects the states on free atoms' orbitals, made orthogonal by Löwdin's method, and our own script averages over energy, so counts and shares are approximate.", "A shell's centre is the mean energy of the middle 80% of its filled states, over all its element's atoms, and its marks are the means around their 10% and 90% points. Its count includes its share of the bonds, so a formally empty shell has one too.", "Energies are from the Fermi level, and states are counted down to −12 eV, or −17 for La 5d, In 5s and In 5p. A shell may have gaps between its marks, so its centre is a mean and needn't be a level. Weight in a distant band can pull a mark far out, and the centre too.", "Densities of states are of both spins, and are converged to about 5%, except beside narrow peaks and in dips. Those at the Fermi level are averaged over about 0.1 eV, so beside a steep edge they take in its tail.", "The rest of the states lies in shells that aren't named, such as most elements' outer s, or in no orbital, as between the atoms. Most metals' empty p shells aren't projected on, so their neighbours' counts and shares take in part of that weight.", "The d shell of La is wide enough to take in part of the neighbours' states, so its weight in the filled states and at the Fermi level can be too high.", "The f shell of La is empty in the free atom, so its count is mixed in from other states, and its weight in the filled states and at the Fermi level depends much on the projection.", "These states are calculated without spin–orbit coupling, which would split In 5p and Pt 5d."], "structure": {"cell": {"a": 4.661, "c": 21.851}, "sites": [["La", "2a", 0, 0, 0], ["Pt", "4e", 0, 0, 0.175], ["In", "2b", 0, 0, 0.5], ["In", "4d", 0, 0.5, 0.25], ["In", "8g", 0, 0.5, 0.1089]], "relaxed_in": "r²SCAN", "starting_structure": "a guess, made by putting other elements into another crystal's structure, and relaxing or resizing it with learned potentials"}, "values": {"filled_shells": {"La 5d": {"electrons_per_atom": 2.6, "centre_eV": -2.32, "lower_mark_eV": -6.1, "upper_mark_eV": -0.4}, "La 4f": {"electrons_per_atom": 0.1, "centre_eV": -1.34, "lower_mark_eV": -4.1, "upper_mark_eV": -0.2}, "Pt 5d": {"electrons_per_atom": 9.0, "centre_eV": -3.48, "lower_mark_eV": -4.9, "upper_mark_eV": -2.1}, "In 5s": {"electrons_per_atom": 1.1, "centre_eV": -5.6, "lower_mark_eV": -8.4, "upper_mark_eV": -1.8}, "In 5p": {"electrons_per_atom": 1.9, "centre_eV": -3.16, "lower_mark_eV": -7.2, "upper_mark_eV": -0.6}}, "states_at_the_fermi_level_per_eV_per_atom": 0.31, "mean_states_per_eV_per_atom_in_ranges_from_the_fermi_level": {"−1.5 to 0 eV": 0.48, "−0.3 to 0 eV": 0.33, "0 to 0.3 eV": 0.25, "0 to 1.5 eV": 0.36}, "shares_at_the_fermi_level_percent": {"In 5p": 55, "La 5d": 17, "In 5s": 10, "Pt 5d": 10, "La 4f": 3, "the rest": 5}, "states_at_the_fermi_level_per_eV_per_atom_of_its_element": {"La 5d": 0.52, "La 4f": 0.1, "Pt 5d": 0.15, "In 5s": 0.045, "In 5p": 0.24}}, "ground_state": {"method": "r²SCAN", "program": "our DFT code", "energy_above_hull_meV_per_atom": 0, "magnetic_order": "none"}, "notes_on_the_results": {"notes": ["Within 1.5 eV of the Fermi level the density of states, per eV and atom and averaged over about 0.1 eV, is highest (0.61) at −1.10 eV. Within 1.5 eV of the Fermi level it is lowest (0.24) at +0.20 eV."]}, "run_times": {"this_property": ["Our DFT code, r²SCAN single point with density of states (10 atoms, 8×8×8 k-mesh, 15×15×15 k-mesh for the density of states): 32 s on 16 vCPUs (AMD EPYC)."]}}